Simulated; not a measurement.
{"material": "Pm-3n Mo₃Ge(110) on Immm RbO(001)", "family": "metals on semiconductors and insulators", "design": {"substrate": "RbO", "film": "Mo3Ge", "fit": 1}, "method": "One abrupt interface between two stoichiometric slabs in vacuum, at 0 K, with the film strained to the substrate. Indices are on the axes of each space group's standard setting. Each crystal was relaxed beforehand in r²SCAN+rVV10 in VASP. The learned potential PET-MAD ranked its faces and endings, and with D3 chose the arrangement, and but for magnetic metals and some other magnets set the film's thinning and inner displacements and each slab's far face, which DFT holds as they are. r²SCAN+rVV10 in our DFT code (PAW, 480 eV, dipole correction) relaxed up to 6 Å on each side of the interface, and the same atoms of each slab alone, for up to three pairs of endings. The values are those of the pair with the highest work of separation less the cost of its two cuts, which is the potential's less what the bare slabs gain in DFT. Band edges are those of the unstrained bulk crystals in HSE06, plus any spin–orbit shift from r²SCAN in VASP, lined up by the atoms' potentials in each slab's middle, and followed to the interface along any field there.", "check_against_measurements": {"summary": "The barriers were compared with published measurements on 249 pairs, whatever face was measured and with a pair's two barriers related by its measured gap, and were 0.45 eV off for electrons and 0.53 for holes (root mean square), with the largest misses on wide gaps. Their differences between two substrates under one metal beat predicting none, though for electrons only narrowly without the gaps of over 5 eV, but those between two metals on one substrate didn't: they were 0.44 eV off against 0.38, though 70% of those measured at 0.2 eV or more had the right sign. The works were compared with those of 62 pairs, mostly from liquid drops on ceramics or glass and then raised by 28% (the median by which the solid metals' calculated surface energies exceed their liquids' measured surface tensions), and were 0.76 J/m² too high on average, most of all on nitrides, SiC and diamond, and their differences were worse than predicting none (1.04 against 0.54 J/m²). The dipole is unchecked. Where two metals' barriers were calculated to differ by 0.65 eV or more, the measured difference was typically a third of that, so a ranking of metals is the calculation's, and may not hold in real contacts. The 25 electron barriers that were calculated at 0.6 eV or less, with 1.5 eV or more for holes, were 0.5 eV too low on average. About a fifth of the library was added after this comparison: most of its magnets, ordered alloys and semimetals, every crystal of over 24 atoms, and those with Pr, Nd or a noble gas. Eleven electron barriers with those metals, seven of them Cr's, were then 0.77 eV off, or 0.43 without Cr on BN, which was 2.2 eV too low. Three more were stopped unfinished.", "properties": {"electron barrier": {"bar": "missed, with an error in a change of substrate of 0.63 eV, against a bar of 0.40 and 1.31 for predicting no change", "least_change_taken_as_resolved": "0.65 eV"}, "hole barrier": {"bar": "missed, with an error in a change of substrate of 0.80 eV, against a bar of 0.40 and 1.71 for predicting no change", "least_change_taken_as_resolved": "0.8 eV"}}, "failed": {"a barrier's change between two metals on one substrate": "an error of 0.44 eV, against a bar of 0.40 and 0.38 for predicting no change", "work of separation": "an error in a change of 1.04 J/m², against a bar of 0.45 and 0.54 for predicting no change"}}, "known_limit": "Against measurements of liquid metals on crystals with a gap, this method's works of separation did worse than predicting no change. They are those of ideal, clean faces, and can be many times the measured ones, above all on diamond, SiC and nitrides. Our DFT code often warns that a k-mesh, which is shifted off Γ, lacks the crystal's symmetry. For 107 bulk crystals with that warning, the HSE06 gaps were within 0.1 eV of VASP's. Its effect on the slabs is untested.", "warnings": ["Nothing tests how far the two crystals would react in time, or whether this interface could be grown. Other faces, endings or oxygen contents can give very different values."], "caution": "Some of these results are doubtful; see the notes after them.", "substrate": {"formula": "RbO", "space_group": "Immm", "lattice_lengths_A": [4.14, 5.951, 7.025], "face": "(001)", "cells_in_the_ending": 1, "outer_planes_before_relaxing": "Rb, O₂ at 1.7 Å (the cut goes through a plane of Rb₂, and leaves it partly filled, with Rb)", "on_the_relaxed_bare_face": "each element's outermost atom lies at a depth of 0.0 Å for Rb and 1.5 Å for O", "hse06_gap_eV": 3.5, "r2scan_rvv10_gap_without_spin_orbit_coupling_eV": 2.21, "spin_orbit_coupling_included": true, "bare_ionisation_energy_eV": 2.18, "bare_electron_affinity_eV": -1.32}, "film": {"formula": "Mo3Ge", "space_group": "Pm-3n", "lattice_lengths_A": [4.932, 4.932, 4.932], "face": "(110)", "cells_in_the_ending": 1, "outer_planes_before_relaxing": "Mo₂, Mo₂ at 0.9 Å, Mo₂ at 1.7 Å, Ge₂ at 2.6 Å", "on_the_relaxed_bare_face": "each element's outermost atom lies at a depth of 0.0 Å for Mo and 2.5 Å for Ge", "note": "The lattice lengths are the unstrained crystal's, and the bare levels the strained film's.", "bare_work_function_eV": 3.96}, "fit": "2 cells of Mo₃Ge(110) on 3 of RbO(001), with [1-10] along [110], in 73.9 Å² and 136 atoms; the film is strained by +4.5% and +2.8% in the plane and −2.3% along its normal", "values": {"electron_barrier_eV": 2.66, "hole_barrier_eV": 0.84, "work_of_separation_J_per_m2": 0.51, "shortest_distance_across_A": 3.65, "interface_dipole_eV": 2.62}, "standard_errors": {"electron_barrier_eV": 0.2, "hole_barrier_eV": 0.2, "interface_dipole_eV": 0.2}, "definitions": {"electron_barrier_eV": "The substrate's conduction edge less the Fermi level.", "hole_barrier_eV": "The Fermi level less the substrate's valence edge.", "work_of_separation_J_per_m2": "The energy to part the interface into two relaxed slabs, with the film still strained.", "shortest_distance_across_A": "The shortest distance between an atom of the substrate and one of the film.", "interface_dipole_eV": "How far joining raises the film's levels against the substrate's, from where a common vacuum level puts them.", "standard_errors": "Rough allowances for tied endings, a field in a slab, charge in r²SCAN's bands or a semimetal's gap on the k-mesh. They aren't statistical, and leave out the method's own error."}, "search": ["the learned potential PET-MAD, with D3's dispersion, relaxed 30 placings of 3 pairs of endings, and has a work of separation of 0.53 J/m² for this one", "RbO ends, before relaxing and in one cell of its face, in Rb, O₂ at 1.7 Å (the cut goes through a plane of Rb₂, and leaves it partly filled, with Rb)", "Mo₃Ge ends, before relaxing and in one cell of its face, in Mo₂, Mo₂ at 0.9 Å, Mo₂ at 1.7 Å, Ge₂ at 2.6 Å"], "other_endings": ["in the same DFT with Mo₃Ge ending in Ge₂, Mo₂ at 0.9 Å, Mo₂ at 1.7 Å, Mo₂ at 2.6 Å, which ranks 0.02 J/m² behind: electron barrier 2.67 eV, hole barrier 0.83 eV, dipole +3.38 eV and work of separation 0.52 J/m², with a bare work function of 4.72 eV for Mo₃Ge and Ge–Rb nearest across (its joined cell's furthest atom, of Rb, moved 0.28 Å; less sure, for charge in r²SCAN's own bands and states deep in a bare slab's gap)", "in the same DFT with Mo₃Ge ending in Ge, Mo₂ at 0.9 Å, Mo₂ at 1.7 Å, Mo₂ at 2.6 Å (the cut goes through a plane of Ge₂, and leaves it partly filled, with Ge), which ranks 0.09 J/m² behind: electron barrier 2.67 eV, hole barrier 0.83 eV, dipole +3.25 eV and work of separation 0.46 J/m², with a bare work function of 4.59 eV for Mo₃Ge and Ge–Rb nearest across (its joined cell's furthest atom, of Rb, moved 0.39 Å; less sure, for charge in r²SCAN's own bands and states deep in a bare slab's gap)"], "bonding": "shortest distance across 3.65 Å (Mo–Rb, the film's atom first); contacts within 1.17 times their covalent radii and 0.7 Å of both atoms' shortest: Mo–Rb 20.3 per nm² at 3.65–4.34 Å", "structure": {"cell_A": [[4.14, 5.951, 0.0], [-8.28, 5.951, 0.0], [0.0, 0.0, 50.4]], "symbols": "Rb O O Rb Rb O O Rb Rb O O Rb Rb O O Rb Rb O O Rb Rb O O Rb Rb O O Rb Rb O O Rb Rb O O Rb Rb O O Rb Rb O O Rb Rb O O Rb Rb O O Rb Rb O O Rb Rb O O Rb Rb O O Rb Rb O O Rb Rb O O Rb Ge Ge Mo Mo Mo Mo Mo Mo Ge Ge Mo Mo Mo Mo Mo Mo Ge Ge Mo Mo Mo Mo Mo Mo Ge Ge Mo Mo Mo Mo Mo Mo Ge Ge Mo Mo Mo Mo Mo Mo Ge Ge Mo Mo Mo Mo Mo Mo Ge Ge Mo Mo Mo Mo Mo Mo Ge Ge Mo Mo Mo Mo Mo Mo", "substrate_atoms": 72, "positions_from_the_learned_potential_A": [[-0.01, 5.94, 7.38], [-6.22, 5.19, 8.96], [-2.08, 6.7, 8.96], [-0.01, 5.95, 10.69], [-2.07, 8.92, 10.58], [-0.0, 8.17, 12.39], [-4.14, 3.72, 12.38], [-2.07, 8.93, 14.09], [-0.0, 5.95, 14.16], [-6.21, 5.19, 15.88], [-2.07, 6.71, 15.88], [-0.0, 5.95, 17.61], [-2.07, 8.93, 17.67], [-0.0, 8.17, 19.39], [-4.14, 3.73, 19.39], [-2.07, 8.93, 21.12], [-0.0, 5.95, 21.18], [-6.22, 5.19, 22.86], [-2.06, 6.69, 22.86], [0.04, 5.98, 24.72], [-1.99, 8.92, 24.58], [-4.08, 8.14, 26.18], [-4.05, 9.61, 26.25], [-2.03, 8.67, 27.93], [-4.15, 5.94, 7.38], [2.06, 5.19, 8.96], [-6.22, 6.7, 8.96], [-4.15, 5.95, 10.69], [-6.21, 8.92, 10.58], [-4.14, 8.17, 12.39], [-4.14, 9.68, 12.38], [2.07, 2.98, 14.09], [-4.14, 5.95, 14.16], [2.07, 5.19, 15.88], [-6.21, 6.71, 15.88], [-4.14, 5.95, 17.61], [2.07, 2.98, 17.67], [-4.14, 8.17, 19.39], [-4.14, 9.68, 19.39], [2.07, 2.98, 21.12], [-4.14, 5.95, 21.18], [2.08, 5.2, 22.86], [-6.22, 6.69, 22.87], [-4.14, 5.92, 24.7], [-6.15, 8.92, 24.56], [0.03, 2.29, 26.31], [0.09, 3.76, 26.2], [-6.11, 8.88, 27.91], [4.13, 5.94, 7.38], [-2.08, 5.19, 8.96], [2.06, 6.7, 8.96], [4.13, 5.95, 10.69], [-2.07, 2.97, 10.58], [-0.0, 2.22, 12.39], [-0.0, 3.72, 12.38], [-2.07, 2.98, 14.09], [4.14, 5.95, 14.16], [-2.07, 5.19, 15.88], [2.07, 6.71, 15.88], [4.14, 5.95, 17.61], [-2.07, 2.98, 17.67], [-0.0, 2.22, 19.39], [-0.0, 3.73, 19.39], [-2.07, 2.98, 21.12], [4.14, 5.95, 21.18], [-2.06, 5.19, 22.85], [2.09, 6.7, 22.87], [-8.26, 5.95, 24.78], [-2.0, 2.96, 24.59], [0.11, 8.21, 26.31], [-4.11, 3.72, 26.25], [-1.99, 3.4, 27.93], [2.0, 5.49, 43.02], [-2.09, 4.06, 43.02], [-0.49, 6.39, 42.3], [0.4, 3.17, 42.3], [-2.11, 1.8, 41.44], [-4.18, 3.29, 41.43], [-1.54, 4.86, 40.61], [1.44, 4.7, 40.61], [-0.05, 2.54, 39.77], [-0.04, 7.02, 39.77], [-2.64, 3.28, 38.94], [2.55, 6.28, 38.94], [-0.05, 4.78, 38.08], [-2.12, 6.27, 38.08], [0.47, 7.76, 37.23], [-0.57, 1.8, 37.23], [2.02, 5.52, 36.38], [-2.12, 4.04, 36.38], [-0.59, 6.22, 35.55], [0.49, 3.33, 35.55], [-2.12, 1.8, 34.68], [-4.19, 3.29, 34.68], [-1.63, 4.74, 33.8], [1.52, 4.81, 33.84], [-0.09, 2.55, 33.08], [-0.07, 7.05, 33.11], [-2.73, 3.21, 32.0], [2.56, 6.35, 32.0], [-0.05, 4.81, 31.49], [-2.13, 6.25, 31.49], [0.51, 7.25, 30.67], [-0.12, 1.83, 30.67], [-2.14, 8.47, 43.02], [-6.23, 7.03, 43.02], [-4.63, 9.36, 42.3], [-3.74, 6.15, 42.3], [-6.25, 4.78, 41.44], [-0.04, 0.31, 41.43], [-5.68, 7.84, 40.61], [-2.7, 7.67, 40.61], [-4.19, 5.51, 39.77], [-4.18, 10.0, 39.77], [-6.78, 6.25, 38.94], [-1.59, 9.25, 38.94], [-4.19, 7.76, 38.08], [2.02, 3.29, 38.08], [-3.67, 10.73, 37.23], [-4.71, 4.77, 37.23], [-2.12, 8.5, 36.38], [-6.26, 7.01, 36.38], [-4.73, 9.2, 35.56], [-3.64, 6.31, 35.55], [-6.26, 4.78, 34.68], [-0.05, 0.32, 34.69], [-5.75, 7.73, 33.85], [-2.61, 7.79, 33.81], [-4.19, 5.49, 33.11], [-4.17, 10.0, 33.1], [-6.8, 6.21, 32.02], [-1.55, 9.35, 31.99], [-4.17, 7.72, 31.5], [2.03, 3.3, 31.52], [-3.86, 10.54, 30.67], [-4.72, 5.22, 30.67]], "relaxed_positions_A": [[-0.01, 5.94, 7.38], [-6.22, 5.19, 8.96], [-2.08, 6.7, 8.96], [-0.01, 5.95, 10.69], [-2.07, 8.92, 10.58], [-0.0, 8.17, 12.39], [-4.14, 3.72, 12.38], [-2.07, 8.93, 14.09], [0.0, 5.95, 14.16], [-6.21, 5.19, 15.88], [-2.07, 6.71, 15.88], [0.0, 5.95, 17.61], [-2.07, 8.93, 17.67], [0.0, 8.17, 19.39], [-4.14, 3.73, 19.39], [-2.07, 8.93, 21.12], [0.0, 5.95, 21.18], [-6.22, 5.2, 22.89], [-2.07, 6.7, 22.88], [0.04, 6.02, 24.73], [-2.01, 8.93, 24.57], [-4.12, 8.17, 26.15], [-4.07, 9.62, 26.21], [-2.1, 8.66, 27.96], [-4.15, 5.94, 7.38], [2.06, 5.19, 8.96], [-6.22, 6.7, 8.96], [-4.15, 5.95, 10.69], [-6.21, 8.92, 10.58], [-4.14, 8.17, 12.39], [-4.14, 9.68, 12.38], [2.07, 2.98, 14.09], [-4.14, 5.95, 14.16], [2.07, 5.19, 15.88], [-6.21, 6.71, 15.88], [-4.14, 5.95, 17.61], [2.07, 2.98, 17.67], [-4.14, 8.17, 19.39], [-4.14, 9.68, 19.39], [2.07, 2.98, 21.12], [-4.14, 5.95, 21.18], [2.08, 5.23, 22.9], [-6.22, 6.69, 22.88], [-4.15, 5.94, 24.72], [-6.18, 8.94, 24.51], [-0.01, 2.35, 26.27], [0.05, 3.79, 26.13], [-6.16, 8.99, 27.86], [4.13, 5.94, 7.38], [-2.08, 5.19, 8.96], [2.06, 6.7, 8.96], [4.13, 5.95, 10.69], [-2.07, 2.97, 10.58], [-0.0, 2.22, 12.39], [-0.0, 3.72, 12.38], [-2.07, 2.98, 14.09], [4.14, 5.95, 14.16], [-2.07, 5.19, 15.88], [2.07, 6.71, 15.88], [4.14, 5.95, 17.61], [-2.07, 2.98, 17.67], [0.0, 2.22, 19.39], [0.0, 3.73, 19.39], [-2.07, 2.98, 21.12], [4.14, 5.95, 21.18], [-2.06, 5.21, 22.89], [2.09, 6.72, 22.88], [-8.27, 5.98, 24.8], [-2.07, 2.98, 24.58], [0.09, 8.24, 26.37], [-4.17, 3.74, 26.3], [-1.99, 3.54, 27.93], [2.01, 5.45, 43.03], [-2.08, 4.02, 43.03], [-0.48, 6.35, 42.31], [0.42, 3.13, 42.31], [-2.1, 1.76, 41.45], [-4.17, 3.25, 41.45], [-1.53, 4.82, 40.63], [1.46, 4.66, 40.62], [-0.03, 2.5, 39.78], [-0.03, 6.98, 39.78], [-2.63, 3.24, 38.96], [2.56, 6.24, 38.96], [-0.03, 4.74, 38.1], [-2.1, 6.23, 38.1], [0.49, 7.72, 37.24], [-0.56, 1.76, 37.24], [2.03, 5.48, 36.39], [-2.1, 4.0, 36.4], [-0.58, 6.19, 35.55], [0.5, 3.28, 35.58], [-2.11, 1.76, 34.71], [-4.18, 3.25, 34.72], [-1.66, 4.66, 33.8], [1.52, 4.75, 33.85], [-0.08, 2.49, 33.09], [-0.05, 7.01, 33.09], [-2.71, 3.09, 31.98], [2.57, 6.28, 32.04], [-0.07, 4.73, 31.48], [-2.1, 6.22, 31.46], [0.57, 7.07, 30.61], [-0.21, 1.72, 30.63], [-2.13, 8.43, 43.03], [-6.22, 6.99, 43.03], [-4.62, 9.32, 42.31], [-3.72, 6.11, 42.31], [-6.24, 4.74, 41.45], [-0.03, 0.27, 41.45], [-5.67, 7.8, 40.63], [-2.68, 7.63, 40.62], [-4.17, 5.47, 39.78], [-4.17, 9.96, 39.78], [-6.77, 6.21, 38.96], [-1.58, 9.21, 38.96], [-4.17, 7.72, 38.1], [2.04, 3.25, 38.1], [-3.65, 10.69, 37.24], [-4.7, 4.73, 37.24], [-2.11, 8.46, 36.39], [-6.24, 6.97, 36.4], [-4.71, 9.18, 35.58], [-3.63, 6.27, 35.56], [-6.24, 4.75, 34.71], [-0.04, 0.27, 34.74], [-5.73, 7.71, 33.86], [-2.56, 7.78, 33.81], [-4.15, 5.44, 33.09], [-4.14, 9.97, 33.08], [-6.77, 6.2, 32.07], [-1.52, 9.35, 32.0], [-4.14, 7.72, 31.48], [2.04, 3.25, 31.51], [-3.92, 10.75, 30.62], [-4.82, 5.31, 30.62]], "largest_force_eV_per_A": 0.108}, "notes_on_the_results": {"warnings": ["Alone, the slab of RbO has states deep in its gap, as a face that isn't fully reconstructed does. Its bare levels, the dipole and the work may therefore be far from a real surface's, and so may the line-up where the crystals hardly bond.", "The Fermi level has reached r²SCAN's own valence band, whose carriers hold it back, so the barriers are less sure. The edges are read just behind the relaxed atoms.", "Relaxation hadn't settled in the joined cell (0.11 eV/Å)."]}, "run_times": ["structure search with the learned potential PET-MAD and D3 (136 atoms): 313 s on 16 vCPUs (AMD EPYC).", "r²SCAN+rVV10 potentials and edges of a bulk crystal in our DFT code (4 atoms): 5 s on 16 vCPUs (AMD EPYC).", "HSE06 band edges of a bulk crystal in our DFT code (4 atoms): 6 s on 16 vCPUs (AMD EPYC).", "r²SCAN+rVV10 relaxation of a slab in our DFT code, 8 runs (72 to 136 atoms): 618 to 6,538 s each on 16 vCPUs (AMD EPYC, Intel Xeon).", "r²SCAN+rVV10 single point of a slab in our DFT code, 3 runs (136 atoms): 1,776 to 2,448 s each on 60 vCPUs (Intel Xeon).", "r²SCAN+rVV10 single point of a slab in our DFT code (72 atoms): 1,362 s on 16 vCPUs (Intel Xeon).", "r²SCAN+rVV10 relaxation of a slab in our DFT code, 3 runs (64 atoms): 81 to 104 s each on 16 vCPUs (AMD EPYC, Intel Xeon).", "r²SCAN+rVV10 single point of a slab in our DFT code, 3 runs (64 atoms): 95 to 144 s each on 16 vCPUs (Intel Xeon)."]}